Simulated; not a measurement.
{"reaction": "WF6 + SiH3OSiOSiH3 → W(SiF(OSiH3)2)F5", "site": "SiH3OSiOSiH3 stands for a twofold Si, which is a silylene. The surface is silica.", "what": "Insertion. It breaks W–F, and makes W–Si and Si–F.", "about": "In area-selective deposition, unwanted growth often starts at a few sites or flaws of the surface that should stay bare. This is one first reaction at such a site, of a precursor, a fragment of one, an inhibitor, a co-reactant or a by-product. The second reactant is a small molecule that stands for one site of a surface, and its other groups only cap the bonds that would go on into the solid. It's free in the gas, so it lacks the solid's stiffness, crowding and neighbouring sites, and a cap that bends round and binds can set a value or a trend. Each molecule is taken as a monomer, though some dimerise, as many of Al's do. The entropies and rates are those of two free molecules, so they don't give a chance of sticking to a surface. The reaction was listed by rule, so the same pair may react faster in another way, and its molecules may never have been made. A complex may be held by a cap, and needn't be the lowest. Formulas show which atoms were joined at the start, and no multiple bonds.", "method": {"program": "PySCF 2.15.1, in Gaussian basis sets with density fitting. Elements beyond Kr have scalar-relativistic core potentials, and lighter ones no relativity.", "search": "The learned potential OrbMol-v2 searched each molecule's shapes, conformers and spins. It sought the path from random guesses with the bonds half made, and by drawing the free molecules together, and followed each saddle down on both sides. Isomers of one complex are taken to interconvert freely.", "structures": "The lowest few forms of each molecule and the lowest path's saddles were relaxed in ωB97X-D3(BJ), in def2-TZVP with def2-SVP on C and H. So were that path's intermediates, and the reactants' complex and the deepest one where the potential binds them by over 34 kJ/mol, in one whole spin. That functional also gave the harmonic vibrations (by finite differences), the dipoles, the Mayer bond orders and the Hirshfeld charges, whose free atoms are spherical, spin-restricted Hartree–Fock ones.", "energies": "Single points on those structures in def2-TZVPD, with no counterpoise correction. ωB97M-V is the main method, and each molecule has the spin that is lowest in it. Open shells are unrestricted, and so is a singlet saddle, pair's complex or molecule with a partly filled d shell, where ωB97X-D3(BJ) finds that lower. Those states were tested for stability only in that functional, from which the others start. The d⁰ molecules of Cr, Ru and Os were tested too, unless a doubt says otherwise, but are taken as open shells only where all four functionals prefer that by 8 kJ/mol or more, since exact exchange favours it. Other singlet molecules are restricted and untested. r²SCAN has no exact exchange, and usually puts barriers too low. Spin–orbit coupling is left out, but for the levels of free O, OH and halogen atoms, which are from separate first-order PBE0 runs in our DFT code.", "thermal_terms": "Ideal gases at 1 bar, of rigid rotors with unscaled harmonic vibrations, each in one conformer. The entropy of modes under about 100 cm⁻¹ is damped by Grimme's formula. All the methods share these terms.", "rates": "Transition-state theory from the free reactants over each saddle, with Eckart's tunnelling. That is in series with their meeting, as hard spheres 5 Å across, and with the products' parting, by detailed balance with such a meeting (or for a single product, with its falling apart at kT/h). They're forward rates, in the limit of high pressure, with any complex in a steady state. An error of 10 kJ/mol changes one eightfold at 300 °C. The shared entropies' error can be tenfold too, and isn't in the spread."}, "known_errors": ["Against measurements on small molecules, ωB97M-V missed three of our five marks. Its reaction enthalpies are off by 7 kJ/mol on average (8%) in 27 cases with no transition metal, which passed, and by 20 (24%) in 14 with one, which missed. Its 16 rates of abstraction are off threefold on average, which passed. Its 12 other rates are off twentyfold, and their changes between like cases by 106%, which missed. The worst are its only two of transition metals: Ti(NMe2)4 with NH3 is ten million times too slow, for no known reason, and Fe(CO)4 with H2, which changes spin, 20,000 times too fast. Its 20 activation energies are off by 7 kJ/mol (42%), which missed. In that order CCSD(T), which lacks that Ti case, is off by 6%, 16%, elevenfold, eightfold and 21%. Four more cases have no calculated rate. Nearly all the rates are of silanes and germanes, and none is of Mo, W, Ru, Rh or Ir, nor of an exchange between centres, a silylation, an addition to an oxo or a transfer of O.", "In 47 random cases with a rate, most of them small, a separate search from other random starts gave one over ten times higher in 1 (2%), by 300,000 times, and over ten times lower in 2.", "DFT refines only the potential's lowest saddle for a stage, unless that fails. ", "No site's model was checked against a measurement on a surface. So a small difference between two sites may be chance."], "molecules": {"WF6": {"spin": "singlet", "reacting_bonds": ["W–F 1.84 Å, order 1.09"], "charges_e": ["W +0.99"], "dipole_D": 0.0, "symmetry_number": 24}, "SiH3OSiOSiH3": {"spin": "singlet", "dipole_D": 1.32, "symmetry_number": 2}, "W(SiF(OSiH3)2)F5": {"spin": "singlet", "reacting_bonds": ["W–Si 2.55 Å, order 0.86", "Si–F 1.58 Å, order 1.22"], "charges_e": ["W +0.82", "Si +0.48"], "dipole_D": 2.04, "symmetry_number": 1}}, "the_parted_bond_in_the_product": "W–F 3.44 Å, order 0.00", "reaction_enthalpy_at_298_K_kJ_mol": {"ωB97M-V": -131.5, "PW6B95-D3(BJ)": -141.2, "PBE0-D3(BJ)": -143.0, "r²SCAN-D4": -138.2, "range": "11.5 kJ/mol, 8% of their mean size", "signs": "agree"}, "of_which_zero_point_kJ_mol": 7.8, "reaction_entropy_at_298_K_J_mol_K": -155.2, "ωB97M-V_reaction_free_energy_at_1_bar_kJ_mol": {"100 °C": -72.5, "200 °C": -55.6, "300 °C": -38.7, "400 °C": -21.8}, "paths": [{"whole_spin": "singlet", "tries": 460, "path": "The lowest found. A lower one may exist.", "stages": [{"saddle_between": "the reactants' complex and the product, by descents on the potential, whose saddle is like this one", "imaginary_mode_cm-1": "70i", "enthalpy_over_the_free_reactants_at_298_K_kJ_mol": {"ωB97M-V": 4.4, "PW6B95-D3(BJ)": -6.1, "PBE0-D3(BJ)": -4.8, "r²SCAN-D4": -8.3, "range": "12.7 kJ/mol, of values near zero", "signs": "differ"}, "of_which_zero_point_kJ_mol": 5.6, "entropy_at_298_K_J_mol_K": -171.9, "parting": ["W–F 1.93 Å, order 0.85"], "forming": ["W–Si 2.59 Å, order 0.78", "Si–F 2.54 Å, order 0.10"], "charge_on_the_first_reactants_atoms_e": -0.35, "structure_Å": "W 0.00 0.00 0.00; F -0.97 0.02 1.62; F 0.41 -0.85 -1.63; F 1.08 -1.11 1.05; F -1.68 0.17 -0.94; F -0.35 1.82 0.15; F 1.69 0.71 -0.35; Si -2.71 -2.36 2.80; H -3.50 -3.52 3.26; H -1.46 -2.22 3.59; H -3.51 -1.12 2.83; O -2.30 -2.69 1.20; Si -1.39 -2.18 0.00; O -1.66 -3.06 -1.31; Si -1.31 -3.16 -2.94; H -1.66 -1.88 -3.59; H -2.14 -4.26 -3.47; H 0.13 -3.48 -3.09"}]}], "rates": {"°C": [100, 200, 300, 400], "log10_rate_constant_cm3_per_molecule_and_s": {"ωB97M-V": [-16.1, -15.8, -15.7, -15.5], "PW6B95-D3(BJ)": [-14.6, -14.7, -14.7, -14.7], "PBE0-D3(BJ)": [-14.8, -14.8, -14.8, -14.8], "r²SCAN-D4": [-14.3, -14.4, -14.5, -14.5], "range": [1.8, 1.4, 1.2, 1.0]}, "ωB97M-V_log10_chance_per_collision": [-6.5, -6.3, -6.1, -6.0], "ωB97M-V_limited_at_300_°C_by": "a saddle", "ωB97M-V_tunnelling_factor_at_the_highest_saddle": [1.0, 1.0, 1.0, 1.0]}, "run_times": ["search over shapes, conformers and spins, with the learned potential OrbMol-v2, 3 runs (7 to 18 atoms): 21 to 133 s each on 4 vCPUs (AMD EPYC, Intel Xeon).", "ωB97X-D3(BJ) relaxations and vibrations, and single points in four functionals, in PySCF, 2 runs (7 to 11 atoms): 278 to 578 s each on 8 vCPUs (AMD EPYC).", "ωB97X-D3(BJ) relaxations and vibrations, and single points in four functionals, in PySCF (18 atoms): 4,047 s on 32 vCPUs (AMD EPYC).", "search for a reaction's path, with the learned potential OrbMol-v2, 2 runs (18 atoms): 1,352 to 1,520 s each on 16 vCPUs (AMD EPYC).", "ωB97X-D3(BJ) saddle search and vibrations, and single points in four functionals, in PySCF (18 atoms): 850 s on 32 vCPUs (AMD EPYC)."]}